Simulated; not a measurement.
{"material": "Cu2ZrAl", "structure_type": "Heusler", "space_group": "Fm-3m (225)", "method": "Plane-wave PAW DFT, on a perfect, fully ordered crystal. r²SCAN, PBEsol and RPBE each relaxed it at 0 K within its space group, and searched its primitive cell for a lower electronic or magnetic state. Each keeps its own lattice. The main method is r²SCAN, whose lattice and moments any further method takes, with no such search. Spin–orbit coupling is left out unless it's named. The values are thermal means at 295 K over the interpolated bands' Fermi surface, of both spins. ρλ is the resistivity times the mean free path if every state has the same path, and at equal specularity and reflection a lower one usually means that walls and grain boundaries cost less. Its mean is that of the mean conductivity. The ballistic conductance is per area of the named plane. Sheets are counted in the double-zone scheme where the space group sticks bands together. These values have no lab check of their own.", "conventional_cell_by_method": {"r²SCAN": {"a_A": 6.2039}, "PBEsol": {"a_A": 6.172}, "RPBE": {"a_A": 6.3019}}, "primitive_cell_in_r²SCAN": {"vectors_A": [[0.0, 3.1019, 3.1019], [3.1019, 0.0, 3.1019], [3.1019, 3.1019, 0.0]], "fractional_sites": [["Zr", 0.5, 0.5, 0.5], ["Al", 0.0, 0.0, 0.0], ["Cu", 0.75, 0.75, 0.75], ["Cu", 0.25, 0.25, 0.25]]}, "by_method": {"r²SCAN": {"rho_lambda_1e-16_ohm_m2": 12.3, "ballistic_conductance_1e15_S_m2": {"(001)": 0.567, "(110)": 0.605, "(111)": 0.643, "mean over all planes": 0.61}, "area_of_both_spins_per_A2": 24.8, "mean_speed_1e5_m_s": 7.54, "states_per_eV_and_atom": 0.306}, "PBEsol": {"rho_lambda_1e-16_ohm_m2": 12.1, "ballistic_conductance_1e15_S_m2": {"(001)": 0.579, "(110)": 0.615, "(111)": 0.652, "mean over all planes": 0.619}, "area_of_both_spins_per_A2": 25.2, "mean_speed_1e5_m_s": 7.1, "states_per_eV_and_atom": 0.325}, "RPBE": {"rho_lambda_1e-16_ohm_m2": 12.6, "ballistic_conductance_1e15_S_m2": {"(001)": 0.554, "(110)": 0.59, "(111)": 0.625, "mean over all planes": 0.593}, "area_of_both_spins_per_A2": 24.2, "mean_speed_1e5_m_s": 6.89, "states_per_eV_and_atom": 0.342}, "r²SCAN with spin–orbit coupling": {"rho_lambda_1e-16_ohm_m2": 12.3, "ballistic_conductance_1e15_S_m2": {"(001)": 0.567, "(110)": 0.605, "(111)": 0.643, "mean over all planes": 0.61}, "area_of_both_spins_per_A2": 24.8, "mean_speed_1e5_m_s": 7.54, "states_per_eV_and_atom": 0.306}, "LAK": {"rho_lambda_1e-16_ohm_m2": 12.4, "ballistic_conductance_1e15_S_m2": {"(001)": 0.558, "(110)": 0.598, "(111)": 0.636, "mean over all planes": 0.603}, "area_of_both_spins_per_A2": 24.6, "mean_speed_1e5_m_s": 7.62, "states_per_eV_and_atom": 0.299}, "TASK": {"rho_lambda_1e-16_ohm_m2": 12.3, "ballistic_conductance_1e15_S_m2": {"(001)": 0.564, "(110)": 0.602, "(111)": 0.641, "mean over all planes": 0.607}, "area_of_both_spins_per_A2": 24.8, "mean_speed_1e5_m_s": 8.03, "states_per_eV_and_atom": 0.286}, "HSE06": {"rho_lambda_1e-16_ohm_m2": 12.5, "ballistic_conductance_1e15_S_m2": {"(001)": 0.559, "(110)": 0.599, "(111)": 0.634, "mean over all planes": 0.602}, "area_of_both_spins_per_A2": 24.6, "mean_speed_1e5_m_s": 8.69, "states_per_eV_and_atom": 0.261}}, "mean_rho_lambda": {"range_across_methods_as_percent_of_their_mean": 4.3, "over_copper's_in_the_same_functional": {"r²SCAN": 1.87, "PBEsol": 1.86, "RPBE": 1.83, "r²SCAN with spin–orbit coupling": 1.87, "LAK": 1.89, "TASK": 1.88, "HSE06": 1.89}}, "sheets_in_r²SCAN_at_0_K_with_at_least_1_percent_of_the_area": [{"copies": 1, "form": "open", "percent_of_the_area": 100.0, "mean_speed_1e5_m_s": 7.52}], "percent_of_the_projected_states_within_0.1_eV_of_the_Fermi_level_in_r²SCAN": {"Zr s": 4, "Zr p": 1, "Zr d": 53, "Al s": 1, "Al p": 16, "Cu s": 4, "Cu p": 6, "Cu d": 15}, "run_times": ["r²SCAN relaxation of the crystal, with a search for lower electronic states, in the DFT code (4 atoms): 17 s on 32 vCPUs (AMD EPYC).", "PBEsol relaxation of the crystal, with a search for lower electronic states, in the DFT code (4 atoms): 19 s on 32 vCPUs (AMD EPYC).", "RPBE relaxation of the crystal, with a search for lower electronic states, in the DFT code (4 atoms): 15 s on 32 vCPUs (AMD EPYC).", "r²SCAN Fermi surface, in the DFT code (4 atoms): 13 s on 16 vCPUs (AMD EPYC).", "PBEsol Fermi surface, in the DFT code (4 atoms): 9 s on 16 vCPUs (AMD EPYC).", "RPBE Fermi surface, in the DFT code (4 atoms): 9 s on 16 vCPUs (AMD EPYC).", "r²SCAN with spin–orbit coupling Fermi surface, in the DFT code (4 atoms): 16 s on 16 vCPUs (AMD EPYC).", "LAK Fermi surface, in the DFT code (4 atoms): 11 s on 16 vCPUs (AMD EPYC).", "TASK Fermi surface, in the DFT code (4 atoms): 10 s on 16 vCPUs (AMD EPYC).", "HSE06 Fermi surface, in the DFT code (4 atoms): 14 s on 16 vCPUs (AMD EPYC)."]}